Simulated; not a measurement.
{"material": "P4/mmm CoPt(101) on P6₃mc BeO(10-10)", "family": "metals on semiconductors and insulators", "design": {"substrate": "BeO", "film": "CoPt", "fit": 1}, "method": "One abrupt interface between two stoichiometric slabs in vacuum, at 0 K, with the film strained to the substrate. Indices are on the axes of each space group's standard setting. Each crystal was relaxed beforehand in r²SCAN+rVV10 in VASP. The learned potential PET-MAD ranked its faces and endings, and with D3 chose the arrangement, and but for magnetic metals and some other magnets set the film's thinning and inner displacements and each slab's far face, which DFT holds as they are. r²SCAN+rVV10 in our DFT code (PAW, 480 eV, dipole correction) relaxed up to 6 Å on each side of the interface, and the same atoms of each slab alone, for up to three pairs of endings. The values are those of the pair with the highest work of separation less the cost of its two cuts, which is the potential's less what the bare slabs gain in DFT. Band edges are those of the unstrained bulk crystals in HSE06, plus any spin–orbit shift from r²SCAN in VASP, lined up by the atoms' potentials in each slab's middle, and followed to the interface along any field there.", "check_against_measurements": {"summary": "The barriers were compared with published measurements on 249 pairs, whatever face was measured and with a pair's two barriers related by its measured gap, and were 0.45 eV off for electrons and 0.53 for holes (root mean square), with the largest misses on wide gaps. Their differences between two substrates under one metal beat predicting none, though for electrons only narrowly without the gaps of over 5 eV, but those between two metals on one substrate didn't: they were 0.44 eV off against 0.38, though 70% of those measured at 0.2 eV or more had the right sign. The works were compared with those of 62 pairs, mostly from liquid drops on ceramics or glass and then raised by 28% (the median by which the solid metals' calculated surface energies exceed their liquids' measured surface tensions), and were 0.76 J/m² too high on average, most of all on nitrides, SiC and diamond, and their differences were worse than predicting none (1.04 against 0.54 J/m²). The dipole is unchecked. Where two metals' barriers were calculated to differ by 0.65 eV or more, the measured difference was typically a third of that, so a ranking of metals is the calculation's, and may not hold in real contacts. The 25 electron barriers that were calculated at 0.6 eV or less, with 1.5 eV or more for holes, were 0.5 eV too low on average. About a fifth of the library was added after this comparison: most of its magnets, ordered alloys and semimetals, every crystal of over 24 atoms, and those with Pr, Nd or a noble gas. Eleven electron barriers with those metals, seven of them Cr's, were then 0.77 eV off, or 0.43 without Cr on BN, which was 2.2 eV too low. Three more were stopped unfinished.", "properties": {"electron barrier": {"bar": "missed, with an error in a change of substrate of 0.63 eV, against a bar of 0.40 and 1.31 for predicting no change", "least_change_taken_as_resolved": "0.65 eV"}, "hole barrier": {"bar": "missed, with an error in a change of substrate of 0.80 eV, against a bar of 0.40 and 1.71 for predicting no change", "least_change_taken_as_resolved": "0.8 eV"}}, "failed": {"a barrier's change between two metals on one substrate": "an error of 0.44 eV, against a bar of 0.40 and 0.38 for predicting no change", "work of separation": "an error in a change of 1.04 J/m², against a bar of 0.45 and 0.54 for predicting no change"}}, "known_limit": "Against measurements of liquid metals on crystals with a gap, this method's works of separation did worse than predicting no change. They are those of ideal, clean faces, and can be many times the measured ones, above all on diamond, SiC and nitrides.", "warnings": ["Nothing tests how far the two crystals would react in time, or whether this interface could be grown. Other faces, endings or oxygen contents can give very different values."], "substrate": {"formula": "BeO", "space_group": "P6_3mc", "lattice_lengths_A": [2.689, 2.689, 4.366], "face": "(10-10)", "cells_in_the_ending": 1, "outer_planes_before_relaxing": "BeO, BeO at 0.8 Å, BeO at 2.3 Å", "on_the_relaxed_bare_face": "each element's outermost atom lies at a depth of 0.0 Å for O and 0.2 Å for Be", "hse06_gap_eV": 9.59, "r2scan_rvv10_gap_without_spin_orbit_coupling_eV": 8.51, "spin_orbit_coupling_included": false, "bare_ionisation_energy_eV": 8.48, "bare_electron_affinity_eV": -1.11}, "film": {"formula": "CoPt", "space_group": "P4/mmm", "lattice_lengths_A": [2.672, 2.672, 3.711], "face": "(101)", "cells_in_the_ending": 1, "outer_planes_before_relaxing": "CoPt, CoPt at 2.2 Å", "on_the_relaxed_bare_face": "each element's outermost atom lies at a depth of 0.0 Å for Pt and 0.1 Å for Co", "note": "The lattice lengths are the unstrained crystal's, and the bare levels the strained film's.", "bare_work_function_eV": 5.21}, "fit": "1 cell of CoPt(101) on 1 of BeO(10-10), with [010] along [1-210], in 11.7 Å² and 40 atoms; the film is strained by +0.6% and −4.5% in the plane and +2.1% along its normal", "values": {"electron_barrier_eV": 5.33, "hole_barrier_eV": 4.27, "work_of_separation_J_per_m2": 1.79, "shortest_distance_across_A": 2.0, "interface_dipole_eV": 0.99}, "standard_errors": {}, "definitions": {"electron_barrier_eV": "The substrate's conduction edge less the Fermi level.", "hole_barrier_eV": "The Fermi level less the substrate's valence edge.", "work_of_separation_J_per_m2": "The energy to part the interface into two relaxed slabs, with the film still strained.", "shortest_distance_across_A": "The shortest distance between an atom of the substrate and one of the film.", "interface_dipole_eV": "How far joining raises the film's levels against the substrate's, from where a common vacuum level puts them."}, "search": ["the learned potential PET-MAD, with D3's dispersion, relaxed 32 placings, and has a work of separation of 1.99 J/m² for this one", "BeO ends, before relaxing and in one cell of its face, in BeO, BeO at 0.8 Å, BeO at 2.3 Å", "CoPt ends, before relaxing and in one cell of its face, in CoPt, CoPt at 2.2 Å", "CoPt's (101) is (111) on the fcc-like axes that are often used for it", "the potential has no spin, and was given Ni in place of Co", "in the search, ferromagnetic CoPt kept its bulk's structure throughout"], "other_endings": [], "bonding": "shortest distance across 2.00 Å (Co–O, the film's atom first); contacts within 1.17 times their covalent radii and 0.7 Å of both atoms' shortest: Co–O 8.5 per nm² at 2.00 Å, Co–Be 8.5 per nm² at 2.54 Å", "structure": {"cell_A": [[2.689, 0.0, 0.0], [0.0, 4.366, 0.0], [0.0, 0.0, 40.96]], "symbols": "Be O Be O Be O Be O Be O Be O Be O Be O Be O Be O Be O Be O Be O Be O Co Pt Co Pt Co Pt Co Pt Co Pt Co Pt", "substrate_atoms": 28, "positions_from_the_learned_potential_A": [[2.69, 4.23, 6.82], [2.69, 2.74, 6.59], [1.34, 2.2, 7.23], [1.34, 0.54, 7.29], [1.34, 4.35, 8.92], [1.34, 2.72, 8.88], [2.69, 2.19, 9.64], [2.69, 0.54, 9.64], [2.69, 4.37, 11.2], [2.69, 2.72, 11.2], [1.34, 2.18, 11.97], [1.34, 0.53, 11.97], [1.34, 4.37, 13.53], [1.34, 2.72, 13.53], [2.69, 2.18, 14.3], [2.69, 0.53, 14.3], [2.69, 4.37, 15.85], [2.69, 2.72, 15.85], [1.34, 2.18, 16.63], [1.34, 0.53, 16.63], [1.34, 0.0, 18.17], [1.34, 2.72, 18.18], [0.0, 2.17, 18.92], [2.69, 0.54, 18.96], [0.0, 0.0, 20.53], [2.69, 2.73, 20.49], [1.34, 2.14, 21.19], [1.34, 0.55, 21.27], [1.34, 1.8, 34.37], [2.69, 3.98, 34.37], [1.34, 3.29, 32.15], [2.69, 1.11, 32.15], [1.34, 0.42, 29.94], [2.69, 2.6, 29.94], [1.34, 1.91, 27.72], [2.69, 4.09, 27.72], [1.34, 3.4, 25.51], [2.69, 1.21, 25.51], [1.34, 0.52, 23.29], [2.69, 2.7, 23.29]], "relaxed_positions_A": [[2.69, 4.23, 6.82], [2.69, 2.74, 6.59], [1.34, 2.2, 7.23], [1.34, 0.54, 7.29], [1.34, 4.35, 8.92], [1.34, 2.72, 8.88], [2.69, 2.19, 9.64], [2.69, 0.54, 9.64], [2.69, 4.37, 11.2], [2.69, 2.72, 11.2], [1.34, 2.18, 11.97], [1.34, 0.53, 11.97], [1.34, 4.37, 13.53], [1.34, 2.72, 13.53], [2.69, 2.18, 14.3], [2.69, 0.53, 14.3], [2.69, 4.37, 15.85], [2.69, 2.72, 15.85], [1.34, 2.18, 16.63], [1.34, 0.53, 16.63], [1.35, 0.03, 18.18], [1.35, 2.75, 18.18], [0.0, 2.22, 18.95], [2.69, 0.58, 18.94], [-0.0, 0.09, 20.52], [2.69, 2.82, 20.52], [1.35, 2.25, 21.23], [1.34, 0.67, 21.2], [1.32, 1.43, 34.48], [2.66, 3.62, 34.48], [1.32, 2.93, 32.26], [2.66, 0.74, 32.26], [1.32, 0.05, 30.05], [2.66, 2.23, 30.05], [1.32, 1.57, 27.8], [2.67, 3.79, 27.87], [1.32, 2.93, 25.82], [2.67, 0.75, 25.48], [1.32, 0.64, 23.2], [2.66, 2.85, 23.63]], "largest_force_eV_per_A": 0.041}, "run_times": ["structure search with the learned potential PET-MAD and D3 (40 atoms): 83 s on 16 vCPUs (AMD EPYC).", "r²SCAN+rVV10 potentials and edges of a bulk crystal in our DFT code (4 atoms): 3 s on 16 vCPUs (AMD EPYC).", "HSE06 band edges of a bulk crystal in our DFT code (4 atoms): 4 s on 16 vCPUs (AMD EPYC).", "r²SCAN+rVV10 relaxation of a slab in our DFT code, 4 runs (12 to 40 atoms): 51 to 961 s each on 16 vCPUs (Intel Xeon).", "r²SCAN+rVV10 single point of a slab in our DFT code, 3 runs (12 to 40 atoms): 20 to 212 s each on 16 vCPUs (Intel Xeon)."]}